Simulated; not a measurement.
{"material": "Cmc2₁ MoP₂(010) on Cmc2₁ Zn₂PN₃(100)", "family": "metals on semiconductors and insulators", "design": {"substrate": "Zn2PN3", "film": "MoP2", "fit": 1}, "method": "One abrupt interface between two stoichiometric slabs in vacuum, at 0 K, with the film strained to the substrate. Indices are on the axes of each space group's standard setting. Each crystal was relaxed beforehand in r²SCAN+rVV10 in VASP. The learned potential PET-MAD ranked its faces and endings, and with D3 chose the arrangement, and but for magnetic metals and some other magnets set the film's thinning and inner displacements and each slab's far face, which DFT holds as they are. r²SCAN+rVV10 in our DFT code (PAW, 480 eV, dipole correction) relaxed up to 6 Å on each side of the interface, and the same atoms of each slab alone, for up to three pairs of endings. The values are those of the pair with the highest work of separation less the cost of its two cuts, which is the potential's less what the bare slabs gain in DFT. Band edges are those of the unstrained bulk crystals in HSE06, plus any spin–orbit shift from r²SCAN in VASP, lined up by the atoms' potentials in each slab's middle, and followed to the interface along any field there.", "check_against_measurements": {"summary": "The barriers were compared with published measurements on 249 pairs, whatever face was measured and with a pair's two barriers related by its measured gap, and were 0.45 eV off for electrons and 0.53 for holes (root mean square), with the largest misses on wide gaps. Their differences between two substrates under one metal beat predicting none, though for electrons only narrowly without the gaps of over 5 eV, but those between two metals on one substrate didn't: they were 0.44 eV off against 0.38, though 70% of those measured at 0.2 eV or more had the right sign. The works were compared with those of 62 pairs, mostly from liquid drops on ceramics or glass and then raised by 28% (the median by which the solid metals' calculated surface energies exceed their liquids' measured surface tensions), and were 0.76 J/m² too high on average, most of all on nitrides, SiC and diamond, and their differences were worse than predicting none (1.04 against 0.54 J/m²). The dipole is unchecked. Where two metals' barriers were calculated to differ by 0.65 eV or more, the measured difference was typically a third of that, so a ranking of metals is the calculation's, and may not hold in real contacts. The 25 electron barriers that were calculated at 0.6 eV or less, with 1.5 eV or more for holes, were 0.5 eV too low on average. About a fifth of the library was added after this comparison: most of its magnets, ordered alloys and semimetals, every crystal of over 24 atoms, and those with Pr, Nd or a noble gas. Eleven electron barriers with those metals, seven of them Cr's, were then 0.77 eV off, or 0.43 without Cr on BN, which was 2.2 eV too low. Three more were stopped unfinished.", "properties": {"electron barrier": {"bar": "missed, with an error in a change of substrate of 0.63 eV, against a bar of 0.40 and 1.31 for predicting no change", "least_change_taken_as_resolved": "0.65 eV"}, "hole barrier": {"bar": "missed, with an error in a change of substrate of 0.80 eV, against a bar of 0.40 and 1.71 for predicting no change", "least_change_taken_as_resolved": "0.8 eV"}}, "failed": {"a barrier's change between two metals on one substrate": "an error of 0.44 eV, against a bar of 0.40 and 0.38 for predicting no change", "work of separation": "an error in a change of 1.04 J/m², against a bar of 0.45 and 0.54 for predicting no change"}}, "known_limit": "Against measurements of liquid metals on crystals with a gap, this method's works of separation did worse than predicting no change. They are those of ideal, clean faces, and can be many times the measured ones, above all on diamond, SiC and nitrides.", "warnings": ["Nothing tests how far the two crystals would react in time, or whether this interface could be grown. Other faces, endings or oxygen contents can give very different values."], "substrate": {"formula": "Zn2PN3", "space_group": "Cmc2_1", "lattice_lengths_A": [9.309, 5.438, 4.92], "face": "(100)", "cells_in_the_ending": 1, "outer_planes_before_relaxing": "Zn₂N₂, P₂N₂ at 1.5 Å, Zn₂N₂ at 3.0 Å", "on_the_relaxed_bare_face": "each element's outermost atom lies at a depth of 0.0 Å for N, 0.1 Å for Zn and 1.3 Å for P", "hse06_gap_eV": 4.21, "r2scan_rvv10_gap_without_spin_orbit_coupling_eV": 3.13, "spin_orbit_coupling_included": true, "bare_ionisation_energy_eV": 6.09, "bare_electron_affinity_eV": 1.87}, "film": {"formula": "MoP2", "space_group": "Cmc2_1", "lattice_lengths_A": [3.156, 11.183, 4.99], "face": "(010)", "cells_in_the_ending": 1, "outer_planes_before_relaxing": "P, MoP at 1.3 Å", "on_the_relaxed_bare_face": "each element's outermost atom lies at a depth of 0.0 Å for P and 1.3 Å for Mo", "note": "The lattice lengths are the unstrained crystal's, and the bare levels the strained film's.", "bare_work_function_eV": 4.97}, "fit": "5 cells of MoP₂(010) on 3 of Zn₂PN₃(100), with [001] along [001], in 80.3 Å² and 234 atoms; the film is strained by +3.4% and −1.4% in the plane and −0.2% along its normal", "values": {"electron_barrier_eV": 2.41, "hole_barrier_eV": 1.8, "work_of_separation_J_per_m2": 0.8, "shortest_distance_across_A": 1.77, "interface_dipole_eV": 0.69}, "standard_errors": {}, "definitions": {"electron_barrier_eV": "The substrate's conduction edge less the Fermi level.", "hole_barrier_eV": "The Fermi level less the substrate's valence edge.", "work_of_separation_J_per_m2": "The energy to part the interface into two relaxed slabs, with the film still strained.", "shortest_distance_across_A": "The shortest distance between an atom of the substrate and one of the film.", "interface_dipole_eV": "How far joining raises the film's levels against the substrate's, from where a common vacuum level puts them."}, "search": ["the learned potential PET-MAD, with D3's dispersion, relaxed 32 placings, and has a work of separation of 0.94 J/m² for this one", "Zn₂PN₃ ends, before relaxing and in one cell of its face, in Zn₂N₂, P₂N₂ at 1.5 Å, Zn₂N₂ at 3.0 Å", "MoP₂ ends, before relaxing and in one cell of its face, in P, MoP at 1.3 Å"], "other_endings": [], "bonding": "shortest distance across 1.77 Å (P–N, the film's atom first); contacts within 1.17 times their covalent radii and 0.7 Å of both atoms' shortest: P–N 2.5 per nm² at 1.77 Å, P–Zn 3.7 per nm² at 2.22–2.31 Å, Mo–Zn 2.5 per nm² at 2.90–3.01 Å", "structure": {"cell_A": [[4.92, 0.0, 0.0], [0.0, 16.313, 0.0], [0.0, 0.0, 48.0]], "symbols": "Zn Zn N N P P N N N N Zn Zn Zn Zn N N P P N N N N Zn Zn Zn Zn N N P P N N N N Zn Zn Zn Zn N N P P N N N N Zn Zn Zn Zn N N P P N N N N Zn Zn Zn Zn N N P P N N N N Zn Zn Zn Zn N N P P N N N N Zn Zn Zn Zn N N P P N N N N Zn Zn Zn Zn N N P P N N N N Zn Zn Zn Zn N N P P N N N N Zn Zn Zn Zn N N P P N N N N Zn Zn Zn Zn N N P P N N N N Zn Zn P Mo P P Mo P P Mo P P Mo P P Mo P P Mo P P Mo P P Mo P P Mo P P Mo P P Mo P P Mo P P Mo P P Mo P P Mo P P Mo P P Mo P P Mo P P Mo P P Mo P P Mo P P Mo P P Mo P P Mo P P Mo P P Mo P P Mo P P Mo P P Mo P P Mo P", "substrate_atoms": 144, "positions_from_the_learned_potential_A": [[2.55, 3.49, 6.99], [0.09, 1.95, 6.98], [4.45, 3.79, 6.9], [1.99, 1.64, 6.9], [2.39, 0.88, 8.25], [4.85, 4.56, 8.25], [4.11, 0.65, 8.27], [1.65, 4.79, 8.27], [2.0, 1.65, 9.63], [4.46, 3.79, 9.63], [0.0, 1.85, 9.85], [2.47, 3.58, 9.85], [2.46, 0.87, 11.4], [4.92, 4.57, 11.4], [4.45, 1.07, 11.6], [1.99, 4.37, 11.6], [2.4, 3.59, 12.95], [4.86, 1.85, 12.95], [4.1, 3.36, 12.95], [1.64, 2.08, 12.95], [1.99, 4.37, 14.29], [4.45, 1.07, 14.29], [4.92, 4.57, 14.48], [2.46, 0.87, 14.48], [2.46, 3.58, 16.07], [4.92, 1.85, 16.07], [4.45, 3.79, 16.26], [1.99, 1.65, 16.26], [2.4, 0.87, 17.6], [4.86, 4.57, 17.6], [4.1, 0.64, 17.6], [1.64, 4.79, 17.6], [1.97, 1.66, 18.95], [4.45, 3.78, 18.95], [4.9, 1.84, 19.17], [2.46, 3.58, 19.11], [2.43, 0.88, 20.71], [4.92, 4.58, 20.71], [4.41, 1.07, 21.03], [1.99, 4.34, 20.86], [2.35, 3.65, 22.28], [4.82, 1.87, 22.35], [4.06, 3.36, 22.3], [1.59, 2.1, 22.37], [1.92, 4.5, 23.52], [4.4, 0.96, 23.73], [0.01, 4.61, 23.69], [2.33, 0.77, 23.69], [2.55, 8.92, 6.99], [0.09, 7.39, 6.98], [4.45, 9.23, 6.9], [1.99, 7.08, 6.9], [2.39, 6.32, 8.25], [4.85, 10.0, 8.25], [4.11, 6.09, 8.27], [1.65, 10.23, 8.27], [2.0, 7.09, 9.63], [4.46, 9.23, 9.63], [0.0, 7.29, 9.85], [2.47, 9.02, 9.85], [2.46, 6.3, 11.4], [4.92, 10.01, 11.4], [4.45, 6.5, 11.6], [1.99, 9.81, 11.6], [2.4, 9.02, 12.95], [4.86, 7.29, 12.95], [4.1, 8.8, 12.95], [1.64, 7.51, 12.95], [1.99, 9.81, 14.29], [4.45, 6.5, 14.29], [4.92, 10.01, 14.48], [2.46, 6.3, 14.48], [2.46, 9.02, 16.07], [4.92, 7.29, 16.07], [4.45, 9.22, 16.26], [1.99, 7.09, 16.26], [2.4, 6.31, 17.6], [4.86, 10.01, 17.6], [4.1, 6.08, 17.6], [1.64, 10.23, 17.6], [1.99, 7.07, 18.97], [4.45, 9.19, 18.94], [4.91, 7.27, 19.2], [2.46, 9.02, 19.15], [2.44, 6.32, 20.79], [0.01, 10.04, 20.67], [4.44, 6.5, 21.09], [1.99, 9.8, 20.91], [2.4, 9.12, 22.32], [4.87, 7.41, 22.35], [4.12, 8.88, 22.28], [1.65, 7.56, 22.38], [2.01, 9.91, 23.63], [4.43, 6.68, 23.8], [0.1, 10.17, 23.66], [2.33, 6.31, 23.97], [2.55, 14.36, 6.99], [0.09, 12.83, 6.98], [4.45, 14.67, 6.9], [1.99, 12.52, 6.9], [2.39, 11.76, 8.25], [4.85, 15.43, 8.25], [4.11, 11.53, 8.27], [1.65, 15.66, 8.27], [2.0, 12.52, 9.63], [4.46, 14.67, 9.63], [0.0, 12.73, 9.85], [2.47, 14.46, 9.85], [2.46, 11.74, 11.4], [4.92, 15.45, 11.4], [4.45, 11.94, 11.6], [1.99, 15.25, 11.6], [2.4, 14.46, 12.95], [4.86, 12.73, 12.95], [4.1, 14.24, 12.95], [1.64, 12.95, 12.95], [1.99, 15.25, 14.29], [4.45, 11.94, 14.29], [4.92, 15.45, 14.48], [2.46, 11.74, 14.48], [2.46, 14.46, 16.07], [4.92, 12.73, 16.07], [4.45, 14.66, 16.26], [1.99, 12.53, 16.26], [2.4, 11.74, 17.6], [4.86, 15.45, 17.6], [4.1, 11.52, 17.6], [1.64, 15.67, 17.6], [1.99, 12.55, 18.92], [4.43, 14.67, 18.93], [0.01, 12.76, 19.05], [2.45, 14.46, 19.12], [2.47, 11.74, 20.69], [4.91, 15.47, 20.68], [4.46, 11.96, 20.75], [1.96, 15.29, 20.84], [2.38, 14.48, 22.18], [4.85, 12.74, 22.1], [4.08, 14.27, 22.1], [1.65, 12.97, 22.16], [1.95, 15.23, 23.54], [4.42, 12.0, 23.4], [0.01, 15.14, 23.75], [2.52, 11.83, 23.82], [1.68, 10.64, 41.1], [0.35, 9.02, 39.76], [3.37, 10.64, 39.71], [0.92, 10.65, 38.05], [2.79, 9.01, 37.82], [4.25, 10.65, 36.61], [1.8, 9.01, 35.53], [0.33, 10.66, 34.32], [3.38, 9.04, 34.05], [0.92, 12.3, 32.52], [2.79, 10.66, 32.25], [4.26, 9.01, 31.05], [1.8, 10.64, 29.97], [0.33, 8.99, 28.75], [3.39, 10.62, 28.52], [0.98, 10.67, 26.97], [2.82, 12.29, 26.81], [4.17, 10.56, 25.72], [1.68, 13.9, 41.1], [0.35, 12.28, 39.76], [3.37, 13.91, 39.71], [0.92, 13.91, 38.05], [2.79, 12.28, 37.82], [4.25, 13.91, 36.61], [1.8, 12.27, 35.53], [0.33, 13.92, 34.32], [3.38, 12.3, 34.05], [0.92, 15.56, 32.52], [2.79, 13.92, 32.25], [4.26, 12.27, 31.05], [1.8, 13.93, 29.96], [0.34, 12.29, 28.77], [3.4, 13.96, 28.51], [0.94, 13.91, 26.91], [2.82, 15.6, 26.75], [4.18, 13.93, 25.55], [1.68, 0.85, 41.1], [0.35, 15.54, 39.76], [3.37, 0.86, 39.71], [0.92, 0.86, 38.05], [2.79, 15.54, 37.82], [4.25, 0.86, 36.61], [1.8, 15.53, 35.53], [0.33, 0.87, 34.32], [3.38, 15.56, 34.05], [0.92, 2.51, 32.52], [2.79, 0.87, 32.25], [4.26, 15.53, 31.05], [1.79, 0.86, 29.97], [0.34, 15.57, 28.73], [3.38, 0.83, 28.53], [0.97, 0.89, 26.84], [2.79, 2.48, 26.84], [4.15, 1.03, 25.5], [1.68, 4.11, 41.1], [0.35, 2.49, 39.76], [3.37, 4.12, 39.71], [0.92, 4.12, 38.05], [2.79, 2.49, 37.82], [4.25, 4.12, 36.61], [1.8, 2.48, 35.53], [0.33, 4.13, 34.32], [3.38, 2.51, 34.05], [0.92, 5.77, 32.52], [2.79, 4.13, 32.25], [4.26, 2.48, 31.05], [1.79, 4.12, 29.98], [0.33, 2.47, 28.76], [3.4, 4.11, 28.57], [0.93, 4.13, 26.96], [2.78, 5.78, 26.84], [4.12, 4.11, 25.67], [1.68, 7.38, 41.1], [0.35, 5.75, 39.76], [3.37, 7.38, 39.71], [0.92, 7.38, 38.05], [2.79, 5.75, 37.82], [4.25, 7.38, 36.61], [1.8, 5.74, 35.53], [0.33, 7.39, 34.32], [3.38, 5.77, 34.05], [0.92, 9.04, 32.52], [2.79, 7.4, 32.25], [4.26, 5.74, 31.05], [1.78, 7.39, 29.98], [0.32, 5.77, 28.76], [3.38, 7.41, 28.55], [0.93, 7.34, 26.83], [2.78, 8.95, 26.79], [4.13, 7.25, 25.46]], "relaxed_positions_A": [[2.55, 3.49, 6.99], [0.09, 1.95, 6.98], [4.45, 3.79, 6.9], [1.99, 1.64, 6.9], [2.39, 0.88, 8.25], [4.85, 4.56, 8.25], [4.11, 0.65, 8.27], [1.65, 4.79, 8.27], [2.0, 1.65, 9.63], [4.46, 3.79, 9.63], [0.0, 1.85, 9.85], [2.47, 3.58, 9.85], [2.46, 0.87, 11.4], [4.92, 4.57, 11.4], [4.45, 1.07, 11.6], [1.99, 4.37, 11.6], [2.4, 3.59, 12.95], [4.86, 1.85, 12.95], [4.1, 3.36, 12.95], [1.64, 2.08, 12.95], [1.99, 4.37, 14.29], [4.45, 1.07, 14.29], [4.92, 4.57, 14.48], [2.46, 0.87, 14.48], [2.46, 3.58, 16.07], [4.92, 1.85, 16.07], [4.45, 3.79, 16.26], [1.99, 1.65, 16.26], [2.4, 0.87, 17.6], [4.86, 4.57, 17.6], [4.1, 0.64, 17.6], [1.64, 4.79, 17.6], [1.98, 1.66, 18.95], [4.45, 3.78, 18.96], [4.91, 1.84, 19.18], [2.46, 3.58, 19.11], [2.43, 0.88, 20.74], [4.93, 4.58, 20.72], [4.41, 1.07, 21.02], [2.0, 4.34, 20.86], [2.36, 3.63, 22.27], [4.83, 1.87, 22.35], [4.06, 3.35, 22.3], [1.6, 2.09, 22.34], [1.93, 4.47, 23.53], [4.45, 0.96, 23.74], [0.01, 4.62, 23.67], [2.29, 0.82, 23.8], [2.55, 8.92, 6.99], [0.09, 7.39, 6.98], [4.45, 9.23, 6.9], [1.99, 7.08, 6.9], [2.39, 6.32, 8.25], [4.85, 10.0, 8.25], [4.11, 6.09, 8.27], [1.65, 10.23, 8.27], [2.0, 7.09, 9.63], [4.46, 9.23, 9.63], [0.0, 7.29, 9.85], [2.47, 9.02, 9.85], [2.46, 6.3, 11.4], [4.92, 10.01, 11.4], [4.45, 6.5, 11.6], [1.99, 9.81, 11.6], [2.4, 9.02, 12.95], [4.86, 7.29, 12.95], [4.1, 8.8, 12.95], [1.64, 7.51, 12.95], [1.99, 9.81, 14.29], [4.45, 6.5, 14.29], [4.92, 10.01, 14.48], [2.46, 6.3, 14.48], [2.46, 9.02, 16.07], [4.92, 7.29, 16.07], [4.45, 9.22, 16.26], [1.99, 7.09, 16.26], [2.4, 6.31, 17.6], [4.86, 10.01, 17.6], [4.1, 6.08, 17.6], [1.64, 10.23, 17.6], [1.99, 7.07, 18.98], [4.45, 9.2, 18.95], [4.92, 7.27, 19.2], [2.46, 9.02, 19.16], [2.45, 6.31, 20.8], [0.02, 10.05, 20.69], [4.45, 6.5, 21.09], [2.0, 9.81, 20.93], [2.41, 9.1, 22.33], [4.89, 7.41, 22.36], [4.12, 8.88, 22.28], [1.66, 7.55, 22.36], [2.01, 9.88, 23.66], [4.46, 6.68, 23.81], [0.1, 10.18, 23.64], [2.29, 6.28, 24.01], [2.55, 14.36, 6.99], [0.09, 12.83, 6.98], [4.45, 14.67, 6.9], [1.99, 12.52, 6.9], [2.39, 11.76, 8.25], [4.85, 15.43, 8.25], [4.11, 11.53, 8.27], [1.65, 15.66, 8.27], [2.0, 12.52, 9.63], [4.46, 14.67, 9.63], [0.0, 12.73, 9.85], [2.47, 14.46, 9.85], [2.46, 11.74, 11.4], [4.92, 15.45, 11.4], [4.45, 11.94, 11.6], [1.99, 15.25, 11.6], [2.4, 14.46, 12.95], [4.86, 12.73, 12.95], [4.1, 14.24, 12.95], [1.64, 12.95, 12.95], [1.99, 15.25, 14.29], [4.45, 11.94, 14.29], [4.92, 15.45, 14.48], [2.46, 11.74, 14.48], [2.46, 14.46, 16.07], [4.92, 12.73, 16.07], [4.45, 14.66, 16.26], [1.99, 12.53, 16.26], [2.4, 11.74, 17.6], [4.86, 15.45, 17.6], [4.1, 11.52, 17.6], [1.64, 15.67, 17.6], [1.99, 12.54, 18.93], [4.44, 14.67, 18.94], [0.02, 12.76, 19.05], [2.46, 14.46, 19.12], [2.47, 11.75, 20.71], [4.91, 15.47, 20.69], [4.47, 11.97, 20.75], [1.96, 15.29, 20.84], [2.38, 14.5, 22.19], [4.85, 12.76, 22.1], [4.08, 14.28, 22.1], [1.64, 12.98, 22.16], [1.96, 15.26, 23.54], [4.41, 12.0, 23.39], [0.02, 15.15, 23.73], [2.5, 11.83, 23.84], [1.69, 10.63, 41.11], [0.36, 9.01, 39.77], [3.38, 10.64, 39.72], [0.93, 10.64, 38.07], [2.8, 9.01, 37.84], [4.25, 10.64, 36.63], [1.81, 9.0, 35.54], [0.34, 10.65, 34.34], [3.39, 9.03, 34.06], [0.93, 12.29, 32.54], [2.8, 10.65, 32.27], [4.27, 9.0, 31.06], [1.79, 10.63, 29.98], [0.32, 8.99, 28.73], [3.38, 10.62, 28.55], [0.97, 10.67, 26.98], [2.82, 12.27, 26.8], [4.19, 10.56, 25.71], [1.69, 13.9, 41.11], [0.36, 12.27, 39.77], [3.38, 13.9, 39.72], [0.93, 13.9, 38.07], [2.8, 12.27, 37.84], [4.25, 13.9, 36.63], [1.81, 12.26, 35.54], [0.34, 13.91, 34.34], [3.39, 12.29, 34.06], [0.93, 15.55, 32.54], [2.8, 13.92, 32.27], [4.27, 12.26, 31.06], [1.8, 13.93, 29.97], [0.34, 12.29, 28.76], [3.38, 13.94, 28.52], [0.92, 13.9, 26.91], [2.8, 15.61, 26.75], [4.17, 13.91, 25.53], [1.69, 0.85, 41.11], [0.36, 15.54, 39.77], [3.38, 0.85, 39.72], [0.93, 0.85, 38.07], [2.8, 15.53, 37.84], [4.25, 0.85, 36.63], [1.81, 15.53, 35.54], [0.34, 0.86, 34.34], [3.39, 15.55, 34.06], [0.93, 2.5, 32.54], [2.8, 0.86, 32.27], [4.27, 15.52, 31.06], [1.78, 0.85, 29.98], [0.33, 15.55, 28.72], [3.36, 0.84, 28.53], [0.91, 0.87, 26.84], [2.77, 2.43, 26.81], [4.13, 1.02, 25.47], [1.69, 4.11, 41.11], [0.36, 2.49, 39.77], [3.38, 4.11, 39.72], [0.93, 4.12, 38.07], [2.8, 2.48, 37.84], [4.25, 4.11, 36.63], [1.81, 2.48, 35.54], [0.34, 4.12, 34.34], [3.39, 2.5, 34.06], [0.93, 5.77, 32.54], [2.8, 4.13, 32.27], [4.27, 2.47, 31.06], [1.77, 4.11, 29.98], [0.31, 2.46, 28.75], [3.37, 4.11, 28.56], [0.9, 4.11, 26.96], [2.76, 5.8, 26.83], [4.12, 4.09, 25.67], [1.69, 7.37, 41.11], [0.36, 5.75, 39.77], [3.38, 7.38, 39.72], [0.93, 7.38, 38.07], [2.8, 5.75, 37.84], [4.25, 7.38, 36.63], [1.81, 5.74, 35.54], [0.34, 7.39, 34.34], [3.39, 5.77, 34.06], [0.93, 9.03, 32.54], [2.8, 7.39, 32.27], [4.27, 5.74, 31.06], [1.78, 7.38, 29.98], [0.31, 5.76, 28.75], [3.35, 7.39, 28.54], [0.89, 7.32, 26.81], [2.77, 8.96, 26.78], [4.1, 7.25, 25.45]], "largest_force_eV_per_A": 0.031}, "run_times": ["structure search with the learned potential PET-MAD and D3 (234 atoms): 705 s on 16 vCPUs (AMD EPYC).", "r²SCAN+rVV10 potentials and edges of a bulk crystal in our DFT code (12 atoms): 5 s on 16 vCPUs (AMD EPYC).", "HSE06 band edges of a bulk crystal in our DFT code (12 atoms): 9 s on 16 vCPUs (AMD EPYC).", "r²SCAN+rVV10 relaxation of a slab in our DFT code, 3 runs (90 to 234 atoms): 111 to 1,062 s each on 16 vCPUs (Intel Xeon).", "r²SCAN+rVV10 single point of a slab in our DFT code (234 atoms): 315 s on 60 vCPUs (Intel Xeon).", "r²SCAN+rVV10 single point of a slab in our DFT code, 2 runs (90 to 144 atoms): 214 to 333 s each on 16 vCPUs (Intel Xeon)."]}